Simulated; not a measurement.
{"series": "Reactions of Ru(tmm)(CO)2 in the gas: oxidative addition", "what_changes": "the other molecule", "about": "These values are gathered from the members' own records, and the series may have further members that aren't given here. A pair of members is compared in the methods that have both. The methods disagree on it if two put it in opposite orders, each by more than any stated margin, and it's otherwise too close to tell if one is within that margin. Signs are counted likewise. A percentage is null where the mean size is within the margin. Agreement between methods doesn't show that they're right.", "quantities": [{"quantity": "the reaction's enthalpy at 298 K, in kJ/mol", "methods_and_checks": ["Single points in def2-TZVPD in PySCF, on ωB97X-D3(BJ) structures (or in a few cases ωB97X-V's) that the learned potential OrbMol-v2 proposed, with harmonic thermal terms. Each is one reaction of free molecules in the gas, which was listed by rule, and the pair may react faster in another way. Against measurements on small molecules, ωB97M-V missed three of our five marks. Its reaction enthalpies are off by 7 kJ/mol on average (8%) in 27 cases with no transition metal, which passed, and by 20 (24%) in 14 with one, which missed. Its 16 rates of abstraction are off threefold on average, which passed. Its 12 other rates are off twentyfold, and their changes between like cases by 106%, which missed. The worst are its only two of transition metals: Ti(NMe2)4 with NH3 is ten million times too slow, for no known reason, and Fe(CO)4 with H2, which changes spin, 20,000 times too fast. Its 20 activation energies are off by 7 kJ/mol (42%), which missed. In that order CCSD(T), which lacks that Ti case, is off by 6%, 16%, elevenfold, eightfold and 21%. Four more cases have no calculated rate. Nearly all the rates are of silanes and germanes, and none is of Mo, W, Ru, Rh or Ir, nor of an exchange between centres, a silylation, an addition to an oxo or a transfer of O."], "members": [{"member": "Ru(tmm)(CO)2 + CH3CH2I → Ru(C2H5)(tmm)I(CO)2 (tmm is trimethylenemethane, C4H6)", "note": "Its own record has doubts.", "ωB97M-V": -39.7, "PW6B95-D3(BJ)": -32.8, "PBE0-D3(BJ)": -37.2, "r²SCAN-D4": -41.4}, {"member": "Ru(tmm)(CO)2 + CH3OH → RuH(CH3O)(tmm)(CO)2 (tmm is trimethylenemethane, C4H6)", "note": "Its own record has doubts.", "ωB97M-V": 79.3, "PW6B95-D3(BJ)": 81.2, "PBE0-D3(BJ)": 70.5, "r²SCAN-D4": 44.2}, {"member": "Ru(tmm)(CO)2 + CH4 → RuH(CH3)(tmm)(CO)2 (tmm is trimethylenemethane, C4H6)", "note": "Its own record has doubts.", "ωB97M-V": 190.9, "PW6B95-D3(BJ)": 205.5, "PBE0-D3(BJ)": 190.9, "r²SCAN-D4": 182.3}, {"member": "Ru(tmm)(CO)2 + Cl2 → Ru(tmm)Cl2(CO)2 (tmm is trimethylenemethane, C4H6)", "note": "Its own record has doubts.", "ωB97M-V": -186.4, "PW6B95-D3(BJ)": -177.9, "PBE0-D3(BJ)": -175.8, "r²SCAN-D4": -189.3}, {"member": "Ru(tmm)(CO)2 + GeH4 → RuH(GeH3)(tmm)(CO)2 (tmm is trimethylenemethane, C4H6)", "note": "Its own record has doubts.", "ωB97M-V": -108.6, "PW6B95-D3(BJ)": -98.3, "PBE0-D3(BJ)": -111.4, "r²SCAN-D4": -106.6}, {"member": "Ru(tmm)(CO)2 + H2 → RuH2(tmm)(CO)2 (tmm is trimethylenemethane, C4H6)", "note": "Its own record has doubts.", "ωB97M-V": -35.5, "PW6B95-D3(BJ)": -18.1, "PBE0-D3(BJ)": -36.0, "r²SCAN-D4": -36.6}, {"member": "Ru(tmm)(CO)2 + N2H4 → Ru(NH2)2(tmm)(CO)2 (tmm is trimethylenemethane, C4H6) (Ru(NH2)2(tmm)(CO)2 as a triplet)", "note": "Its own record has doubts.", "ωB97M-V": 45.7, "PW6B95-D3(BJ)": 48.4, "PBE0-D3(BJ)": 36.9, "r²SCAN-D4": 2.9}, {"member": "Ru(tmm)(CO)2 + NH3 → RuH(NH2)(tmm)(CO)2 (tmm is trimethylenemethane, C4H6)", "note": "Its own record has doubts.", "ωB97M-V": 93.5, "PW6B95-D3(BJ)": 100.1, "PBE0-D3(BJ)": 87.5, "r²SCAN-D4": 70.6}, {"member": "Ru(tmm)(CO)2 + Si2H6 → Ru(SiH3)2(tmm)(CO)2 (tmm is trimethylenemethane, C4H6)", "note": "Its own record has doubts.", "ωB97M-V": -140.7, "PW6B95-D3(BJ)": -127.8, "PBE0-D3(BJ)": -136.0, "r²SCAN-D4": -126.3}, {"member": "Ru(tmm)(CO)2 + SiH2Cl2 → Ru(SiH2Cl)(tmm)Cl(CO)2 (tmm is trimethylenemethane, C4H6)", "note": "Its own record has doubts.", "ωB97M-V": -34.0, "PW6B95-D3(BJ)": -25.1, "PBE0-D3(BJ)": -32.7, "r²SCAN-D4": -27.7}, {"member": "Ru(tmm)(CO)2 + SiH2Cl2 → RuH(SiHCl2)(tmm)(CO)2 (tmm is trimethylenemethane, C4H6)", "note": "Its own record has doubts.", "ωB97M-V": -131.9, "PW6B95-D3(BJ)": -120.5, "PBE0-D3(BJ)": -134.7, "r²SCAN-D4": -126.8}, {"member": "Ru(tmm)(CO)2 + SiH4 → RuH(SiH3)(tmm)(CO)2 (tmm is trimethylenemethane, C4H6)", "note": "Its own record has doubts.", "ωB97M-V": -112.2, "PW6B95-D3(BJ)": -101.9, "PBE0-D3(BJ)": -116.2, "r²SCAN-D4": -110.8}, {"member": "Ru(tmm)(CO)2 + SiHCl3 → RuH(SiCl3)(tmm)(CO)2 (tmm is trimethylenemethane, C4H6)", "note": "Its own record has doubts.", "ωB97M-V": -132.4, "PW6B95-D3(BJ)": -119.2, "PBE0-D3(BJ)": -132.6, "r²SCAN-D4": -123.5}], "agreement": {"margin": 4.0, "all methods": {"on_each_member's_sign": {"agree": 12, "disagree": 0, "too_close_to_tell": 1}, "on_each_pair's_order": {"agree": 72, "disagree": 1, "too_close_to_tell": 5}}, "PW6B95-D3(BJ) against ωB97M-V": {"on_each_member's_sign": {"agree": 13, "disagree": 0}, "on_each_pair's_order": {"agree": 75, "disagree": 0, "too_close_to_tell": 3}, "mean_difference": 9.66, "mean_absolute_difference_as_percent_of_the_mean_size": 9.4, "mean_absolute_difference_in_changes_between_members_as_percent_of_their_mean_size": 4.0}, "PBE0-D3(BJ) against ωB97M-V": {"on_each_member's_sign": {"agree": 13, "disagree": 0}, "on_each_pair's_order": {"agree": 72, "disagree": 0, "too_close_to_tell": 6}, "mean_difference": -1.14, "mean_absolute_difference_as_percent_of_the_mean_size": 4.0, "mean_absolute_difference_in_changes_between_members_as_percent_of_their_mean_size": 4.8}, "r²SCAN-D4 against ωB97M-V": {"on_each_member's_sign": {"agree": 12, "disagree": 0, "too_close_to_tell": 1}, "on_each_pair's_order": {"agree": 73, "disagree": 0, "too_close_to_tell": 5}, "mean_difference": -5.92, "mean_absolute_difference_as_percent_of_the_mean_size": 11.5, "mean_absolute_difference_in_changes_between_members_as_percent_of_their_mean_size": 14.6}}}, {"quantity": "the enthalpy of the fastest path's highest saddle over the free reactants at 298 K, in kJ/mol", "methods_and_checks": ["Single points in def2-TZVPD in PySCF, on ωB97X-D3(BJ) structures (or in a few cases ωB97X-V's) that the learned potential OrbMol-v2 proposed, with harmonic thermal terms. Each is one reaction of free molecules in the gas, which was listed by rule, and the pair may react faster in another way. Against measurements on small molecules, ωB97M-V missed three of our five marks. Its reaction enthalpies are off by 7 kJ/mol on average (8%) in 27 cases with no transition metal, which passed, and by 20 (24%) in 14 with one, which missed. Its 16 rates of abstraction are off threefold on average, which passed. Its 12 other rates are off twentyfold, and their changes between like cases by 106%, which missed. The worst are its only two of transition metals: Ti(NMe2)4 with NH3 is ten million times too slow, for no known reason, and Fe(CO)4 with H2, which changes spin, 20,000 times too fast. Its 20 activation energies are off by 7 kJ/mol (42%), which missed. In that order CCSD(T), which lacks that Ti case, is off by 6%, 16%, elevenfold, eightfold and 21%. Four more cases have no calculated rate. Nearly all the rates are of silanes and germanes, and none is of Mo, W, Ru, Rh or Ir, nor of an exchange between centres, a silylation, an addition to an oxo or a transfer of O."], "members": [{"member": "Ru(tmm)(CO)2 + CH3CH2I → Ru(C2H5)(tmm)I(CO)2 (tmm is trimethylenemethane, C4H6)", "note": "Its own record has doubts.", "ωB97M-V": 60.0, "PW6B95-D3(BJ)": 51.5, "PBE0-D3(BJ)": 50.8, "r²SCAN-D4": 42.4}, {"member": "Ru(tmm)(CO)2 + CH3OH → RuH(CH3O)(tmm)(CO)2 (tmm is trimethylenemethane, C4H6)", "note": "Its own record has doubts.", "ωB97M-V": 94.0, "PW6B95-D3(BJ)": 99.9, "PBE0-D3(BJ)": 89.3, "r²SCAN-D4": 64.5}, {"member": "Ru(tmm)(CO)2 + N2H4 → Ru(NH2)2(tmm)(CO)2 (tmm is trimethylenemethane, C4H6) (Ru(NH2)2(tmm)(CO)2 as a triplet)", "note": "Its own record has doubts.", "ωB97M-V": 186.0, "PW6B95-D3(BJ)": 173.6, "PBE0-D3(BJ)": 175.2, "r²SCAN-D4": 133.7}, {"member": "Ru(tmm)(CO)2 + NH3 → RuH(NH2)(tmm)(CO)2 (tmm is trimethylenemethane, C4H6)", "note": "Its own record has doubts.", "ωB97M-V": 94.7, "PW6B95-D3(BJ)": 101.5, "PBE0-D3(BJ)": 88.8, "r²SCAN-D4": 72.5}, {"member": "Ru(tmm)(CO)2 + Si2H6 → Ru(SiH3)2(tmm)(CO)2 (tmm is trimethylenemethane, C4H6)", "note": "Its own record has doubts.", "ωB97M-V": -25.2, "PW6B95-D3(BJ)": -28.1, "PBE0-D3(BJ)": -29.5, "r²SCAN-D4": -26.2}, {"member": "Ru(tmm)(CO)2 + SiH2Cl2 → Ru(SiH2Cl)(tmm)Cl(CO)2 (tmm is trimethylenemethane, C4H6)", "note": "Its own record has doubts.", "ωB97M-V": -19.1, "PW6B95-D3(BJ)": -17.2, "PBE0-D3(BJ)": -21.2, "r²SCAN-D4": -15.2}], "agreement": {"margin": 4.0, "all methods": {"on_each_member's_sign": {"agree": 6, "disagree": 0}, "on_each_pair's_order": {"agree": 14, "disagree": 0, "too_close_to_tell": 1}}, "PW6B95-D3(BJ) against ωB97M-V": {"on_each_member's_sign": {"agree": 6, "disagree": 0}, "on_each_pair's_order": {"agree": 14, "disagree": 0, "too_close_to_tell": 1}, "mean_difference": -1.53, "mean_absolute_difference_as_percent_of_the_mean_size": 8.0, "mean_absolute_difference_in_changes_between_members_as_percent_of_their_mean_size": 10.1}, "PBE0-D3(BJ) against ωB97M-V": {"on_each_member's_sign": {"agree": 6, "disagree": 0}, "on_each_pair's_order": {"agree": 14, "disagree": 0, "too_close_to_tell": 1}, "mean_difference": -6.17, "mean_absolute_difference_as_percent_of_the_mean_size": 7.7, "mean_absolute_difference_in_changes_between_members_as_percent_of_their_mean_size": 4.1}, "r²SCAN-D4 against ωB97M-V": {"on_each_member's_sign": {"agree": 6, "disagree": 0}, "on_each_pair's_order": {"agree": 14, "disagree": 0, "too_close_to_tell": 1}, "mean_difference": -19.8, "mean_absolute_difference_as_percent_of_the_mean_size": 26.4, "mean_absolute_difference_in_changes_between_members_as_percent_of_their_mean_size": 25.9}}}]}